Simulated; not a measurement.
{"material": "Cmcm NbB(010) on Fm-3m BaF₂(110)", "family": "metals on semiconductors and insulators", "design": {"substrate": "BaF2", "film": "NbB", "fit": 1}, "method": "One abrupt interface between two stoichiometric slabs in vacuum, at 0 K, with the film strained to the substrate. Indices are on the axes of each space group's standard setting. Each crystal was relaxed beforehand in r²SCAN+rVV10 in VASP. The learned potential PET-MAD ranked its faces and endings, and with D3 chose the arrangement, and but for magnetic metals and some other magnets set the film's thinning and inner displacements and each slab's far face, which DFT holds as they are. r²SCAN+rVV10 in our DFT code (PAW, 480 eV, dipole correction) relaxed up to 6 Å on each side of the interface, and the same atoms of each slab alone, for up to three pairs of endings. The values are those of the pair with the highest work of separation less the cost of its two cuts, which is the potential's less what the bare slabs gain in DFT. Band edges are those of the unstrained bulk crystals in HSE06, plus any spin–orbit shift from r²SCAN in VASP, lined up by the atoms' potentials in each slab's middle, and followed to the interface along any field there.", "check_against_measurements": {"summary": "The barriers were compared with published measurements on 249 pairs, whatever face was measured and with a pair's two barriers related by its measured gap, and were 0.45 eV off for electrons and 0.53 for holes (root mean square), with the largest misses on wide gaps. Their differences between two substrates under one metal beat predicting none, though for electrons only narrowly without the gaps of over 5 eV, but those between two metals on one substrate didn't: they were 0.44 eV off against 0.38, though 70% of those measured at 0.2 eV or more had the right sign. The works were compared with those of 62 pairs, mostly from liquid drops on ceramics or glass and then raised by 28% (the median by which the solid metals' calculated surface energies exceed their liquids' measured surface tensions), and were 0.76 J/m² too high on average, most of all on nitrides, SiC and diamond, and their differences were worse than predicting none (1.04 against 0.54 J/m²). The dipole is unchecked. Where two metals' barriers were calculated to differ by 0.65 eV or more, the measured difference was typically a third of that, so a ranking of metals is the calculation's, and may not hold in real contacts. The 25 electron barriers that were calculated at 0.6 eV or less, with 1.5 eV or more for holes, were 0.5 eV too low on average. About a fifth of the library was added after this comparison: most of its magnets, ordered alloys and semimetals, every crystal of over 24 atoms, and those with Pr, Nd or a noble gas. Eleven electron barriers with those metals, seven of them Cr's, were then 0.77 eV off, or 0.43 without Cr on BN, which was 2.2 eV too low. Three more were stopped unfinished.", "properties": {"electron barrier": {"bar": "missed, with an error in a change of substrate of 0.63 eV, against a bar of 0.40 and 1.31 for predicting no change", "least_change_taken_as_resolved": "0.65 eV"}, "hole barrier": {"bar": "missed, with an error in a change of substrate of 0.80 eV, against a bar of 0.40 and 1.71 for predicting no change", "least_change_taken_as_resolved": "0.8 eV"}}, "failed": {"a barrier's change between two metals on one substrate": "an error of 0.44 eV, against a bar of 0.40 and 0.38 for predicting no change", "work of separation": "an error in a change of 1.04 J/m², against a bar of 0.45 and 0.54 for predicting no change"}}, "known_limit": "Against measurements of liquid metals on crystals with a gap, this method's works of separation did worse than predicting no change. They are those of ideal, clean faces, and can be many times the measured ones, above all on diamond, SiC and nitrides. Our DFT code often warns that a k-mesh, which is shifted off Γ, lacks the crystal's symmetry. For 107 bulk crystals with that warning, the HSE06 gaps were within 0.1 eV of VASP's. Its effect on the slabs is untested.", "warnings": ["Nothing tests how far the two crystals would react in time, or whether this interface could be grown. Other faces, endings or oxygen contents can give very different values."], "caution": "Some of these results are doubtful; see the notes after them.", "substrate": {"formula": "BaF2", "space_group": "Fm-3m", "lattice_lengths_A": [6.155, 6.155, 6.155], "face": "(110)", "cells_in_the_ending": 1, "outer_planes_before_relaxing": "BaF₂, BaF₂ at 2.2 Å", "on_the_relaxed_bare_face": "each element's outermost atom lies at a depth of 0.0 Å for F and 0.1 Å for Ba", "hse06_gap_eV": 8.84, "r2scan_rvv10_gap_without_spin_orbit_coupling_eV": 7.31, "spin_orbit_coupling_included": true, "bare_ionisation_energy_eV": 8.22, "bare_electron_affinity_eV": -0.62}, "film": {"formula": "NbB", "space_group": "Cmcm", "lattice_lengths_A": [3.292, 8.725, 3.164], "face": "(010)", "cells_in_the_ending": 1, "outer_planes_before_relaxing": "Nb, B at 0.8 Å, B at 1.8 Å, Nb at 2.5 Å", "on_the_relaxed_bare_face": "each element's outermost atom lies at a depth of 0.0 Å for Nb and 0.8 Å for B", "note": "The lattice lengths are the unstrained crystal's, and the bare levels the strained film's.", "bare_work_function_eV": 4.29}, "fit": "8 cells of NbB(010) on 3 of BaF₂(110), with [001] along [001], in 80.4 Å² and 177 atoms; the film is strained by −0.9% and −2.7% in the plane and +0.9% along its normal", "values": {"electron_barrier_eV": 1.85, "hole_barrier_eV": 6.98, "work_of_separation_J_per_m2": 0.82, "shortest_distance_across_A": 2.11, "interface_dipole_eV": 3.05}, "standard_errors": {}, "definitions": {"electron_barrier_eV": "The substrate's conduction edge less the Fermi level.", "hole_barrier_eV": "The Fermi level less the substrate's valence edge.", "work_of_separation_J_per_m2": "The energy to part the interface into two relaxed slabs, with the film still strained.", "shortest_distance_across_A": "The shortest distance between an atom of the substrate and one of the film.", "interface_dipole_eV": "How far joining raises the film's levels against the substrate's, from where a common vacuum level puts them."}, "search": ["the learned potential PET-MAD, with D3's dispersion, relaxed 32 placings, and has a work of separation of 0.99 J/m² for this one", "BaF₂ ends, before relaxing and in one cell of its face, in BaF₂, BaF₂ at 2.2 Å", "NbB ends, before relaxing and in one cell of its face, in Nb, B at 0.8 Å, B at 1.8 Å, Nb at 2.5 Å"], "other_endings": [], "bonding": "shortest distance across 2.11 Å (Nb–F, the film's atom first); contacts within 1.17 times their covalent radii and 0.7 Å of both atoms' shortest: Nb–F 6.2 per nm² at 2.11–2.31 Å, Nb–Ba 3.7 per nm² at 3.32–3.52 Å, B–Ba 1.2 per nm² at 3.41 Å", "structure": {"cell_A": [[0.0, 6.155, 0.0], [-13.057, 0.0, 0.0], [0.0, 0.0, 44.8]], "symbols": "Ba F F Ba F F Ba F F Ba F F Ba F F Ba F F Ba F F Ba F F Ba F F Ba F F Ba F F Ba F F Ba F F Ba F F Ba F F Ba F F Ba F F Ba F F Ba F F Ba F F Ba F F Ba F F Ba F F Ba F F Ba F F Ba F F Ba F F Nb B B Nb Nb B B Nb Nb B B Nb Nb B B Nb Nb B B Nb Nb B B Nb Nb B B Nb Nb B B Nb Nb B B Nb Nb B B Nb Nb B B Nb Nb B B Nb Nb B B Nb Nb B B Nb Nb B B Nb Nb B B Nb Nb B B Nb Nb B B Nb Nb B B Nb Nb B B Nb Nb B B Nb Nb B B Nb Nb B B Nb Nb B B Nb", "substrate_atoms": 81, "positions_from_the_learned_potential_A": [[-8.71, 0.0, 6.78], [-6.53, 1.42, 6.7], [-6.53, 4.73, 6.69], [-6.53, 3.08, 8.76], [-8.71, 4.63, 8.84], [-8.7, 1.53, 8.84], [-8.71, 0.0, 11.03], [-6.53, 1.55, 11.0], [-6.53, 4.61, 11.0], [-6.53, 3.08, 13.2], [-8.7, 4.62, 13.2], [-8.7, 1.54, 13.2], [-8.7, 0.0, 15.37], [-6.53, 1.54, 15.37], [-6.53, 4.62, 15.37], [-6.53, 3.08, 17.55], [-8.7, 4.62, 17.55], [-8.7, 1.54, 17.55], [-8.7, 0.01, 19.64], [-6.55, 1.55, 19.8], [-6.52, 4.61, 19.82], [-6.57, 3.08, 21.9], [-8.71, 4.59, 21.9], [-8.71, 1.56, 21.97], [-8.75, 6.08, 23.98], [-6.77, 1.44, 24.57], [-6.79, 4.49, 24.56], [-4.35, 0.0, 6.78], [-2.18, 1.42, 6.7], [-2.18, 4.73, 6.69], [-2.18, 3.08, 8.76], [-4.35, 4.63, 8.84], [-4.35, 1.53, 8.84], [-4.35, 0.0, 11.03], [-2.18, 1.55, 11.0], [-2.18, 4.61, 11.0], [-2.18, 3.08, 13.2], [-4.35, 4.62, 13.2], [-4.35, 1.54, 13.2], [-4.35, 0.0, 15.37], [-2.18, 1.54, 15.37], [-2.18, 4.62, 15.37], [-2.18, 3.08, 17.55], [-4.35, 4.62, 17.55], [-4.35, 1.54, 17.55], [-4.34, 6.15, 19.69], [-2.18, 1.55, 19.83], [-2.18, 4.58, 19.85], [-2.14, 3.01, 21.96], [-4.38, 4.55, 22.03], [-4.49, 1.6, 21.92], [-4.57, 0.03, 23.96], [-2.21, 0.58, 23.21], [-0.81, 4.08, 24.74], [-0.0, 0.0, 6.78], [-10.88, 1.42, 6.7], [-10.88, 4.73, 6.69], [-10.88, 3.08, 8.76], [-0.0, 4.63, 8.84], [-13.06, 1.53, 8.84], [-0.0, 0.0, 11.03], [-10.88, 1.55, 11.0], [-10.88, 4.61, 11.0], [-10.88, 3.08, 13.2], [0.0, 4.62, 13.2], [0.0, 1.54, 13.2], [0.0, 0.0, 15.37], [-10.88, 1.54, 15.37], [-10.88, 4.62, 15.37], [-10.88, 3.08, 17.55], [0.0, 4.62, 17.55], [0.0, 1.54, 17.55], [-0.01, 6.15, 19.67], [-10.85, 1.55, 19.8], [-10.86, 4.62, 19.8], [-10.86, 3.1, 21.89], [-12.99, 4.61, 21.91], [-12.93, 1.63, 21.86], [-12.87, 0.08, 23.91], [-10.69, 1.5, 24.57], [-10.71, 4.47, 24.57], [-10.4, 2.89, 38.11], [-8.77, 4.43, 37.33], [-8.76, 2.89, 36.37], [-10.4, 4.43, 35.58], [-8.76, 2.9, 33.76], [-7.13, 4.43, 32.98], [-10.4, 2.89, 31.97], [-8.77, 4.44, 31.18], [-10.37, 2.9, 29.31], [-8.76, 4.44, 28.41], [-8.76, 2.91, 27.49], [-7.03, 4.42, 26.7], [-7.13, 2.89, 38.11], [-5.5, 4.43, 37.33], [-5.5, 2.89, 36.37], [-7.13, 4.43, 35.58], [-5.5, 2.9, 33.76], [-3.87, 4.43, 32.98], [-7.13, 2.89, 31.97], [-5.51, 4.44, 31.2], [-7.17, 2.9, 29.32], [-5.52, 4.44, 28.58], [-5.49, 2.9, 27.62], [-3.84, 4.4, 26.94], [-3.87, 2.89, 38.11], [-2.24, 4.43, 37.33], [-2.24, 2.89, 36.37], [-3.87, 4.43, 35.58], [-2.24, 2.9, 33.76], [-0.6, 4.43, 32.98], [-3.87, 2.89, 31.97], [-2.24, 4.43, 31.21], [-3.88, 2.9, 29.4], [-2.23, 4.43, 28.64], [-2.23, 2.89, 27.69], [-0.68, 4.38, 26.78], [-0.6, 2.89, 38.11], [-12.03, 4.43, 37.33], [-12.03, 2.89, 36.37], [-0.6, 4.43, 35.58], [-12.03, 2.9, 33.76], [-10.4, 4.43, 32.98], [-0.6, 2.89, 31.97], [-12.02, 4.43, 31.19], [-0.58, 2.9, 29.39], [-12.03, 4.43, 28.53], [-12.06, 2.89, 27.6], [-10.46, 4.41, 26.7], [-10.4, 5.97, 38.11], [-8.77, 1.35, 37.33], [-8.76, 5.97, 36.37], [-10.4, 1.35, 35.58], [-8.76, 5.97, 33.76], [-7.13, 1.36, 32.98], [-10.4, 5.97, 31.97], [-8.77, 1.36, 31.18], [-10.37, 5.97, 29.29], [-8.77, 1.36, 28.42], [-8.76, 5.98, 27.44], [-7.03, 1.41, 26.72], [-7.13, 5.97, 38.11], [-5.5, 1.35, 37.33], [-5.5, 5.97, 36.37], [-7.13, 1.35, 35.58], [-5.5, 5.97, 33.76], [-3.87, 1.36, 32.98], [-7.13, 5.97, 31.97], [-5.51, 1.36, 31.2], [-7.17, 5.97, 29.3], [-5.52, 1.36, 28.58], [-5.49, 5.98, 27.58], [-3.82, 1.38, 26.96], [-3.87, 5.97, 38.11], [-2.24, 1.35, 37.33], [-2.24, 5.97, 36.37], [-3.87, 1.35, 35.58], [-2.24, 5.97, 33.76], [-0.6, 1.36, 32.98], [-3.87, 5.97, 31.97], [-2.24, 1.35, 31.21], [-3.89, 5.97, 29.41], [-2.24, 1.34, 28.67], [-2.24, 5.95, 27.67], [-0.66, 1.34, 26.97], [-0.6, 5.97, 38.11], [-12.03, 1.35, 37.33], [-12.03, 5.97, 36.37], [-0.6, 1.35, 35.58], [-12.03, 5.97, 33.76], [-10.4, 1.36, 32.98], [-0.6, 5.97, 31.97], [-12.02, 1.35, 31.19], [-0.58, 5.95, 29.38], [-12.01, 1.35, 28.56], [-12.04, 5.96, 27.55], [-10.48, 1.41, 26.71]], "relaxed_positions_A": [[-8.71, 0.0, 6.78], [-6.53, 1.42, 6.7], [-6.53, 4.73, 6.69], [-6.53, 3.08, 8.76], [-8.71, 4.63, 8.84], [-8.7, 1.53, 8.84], [-8.71, 0.0, 11.03], [-6.53, 1.55, 11.0], [-6.53, 4.61, 11.0], [-6.53, 3.08, 13.2], [-8.7, 4.62, 13.2], [-8.7, 1.54, 13.2], [-8.7, 0.0, 15.37], [-6.53, 1.54, 15.37], [-6.53, 4.62, 15.37], [-6.53, 3.08, 17.55], [-8.7, 4.62, 17.55], [-8.7, 1.54, 17.55], [-8.71, 0.01, 19.69], [-6.55, 1.55, 19.76], [-6.54, 4.61, 19.77], [-6.59, 3.08, 21.97], [-8.72, 4.61, 21.86], [-8.73, 1.55, 21.88], [-8.77, 6.13, 23.94], [-6.74, 1.45, 24.38], [-6.77, 4.54, 24.38], [-4.35, 0.0, 6.78], [-2.18, 1.42, 6.7], [-2.18, 4.73, 6.69], [-2.18, 3.08, 8.76], [-4.35, 4.63, 8.84], [-4.35, 1.53, 8.84], [-4.35, 0.0, 11.03], [-2.18, 1.55, 11.0], [-2.18, 4.61, 11.0], [-2.18, 3.08, 13.2], [-4.35, 4.62, 13.2], [-4.35, 1.54, 13.2], [-4.35, 0.0, 15.37], [-2.18, 1.54, 15.37], [-2.18, 4.62, 15.37], [-2.18, 3.08, 17.55], [-4.35, 4.62, 17.55], [-4.35, 1.54, 17.55], [-4.31, 6.16, 19.76], [-2.18, 1.59, 19.74], [-2.18, 4.57, 19.77], [-2.17, 3.05, 22.02], [-4.44, 4.53, 21.88], [-4.49, 1.66, 21.83], [-4.53, 0.03, 23.82], [-2.22, 0.25, 22.64], [-0.61, 3.91, 24.6], [-0.0, 0.0, 6.78], [-10.88, 1.42, 6.7], [-10.88, 4.73, 6.69], [-10.88, 3.08, 8.76], [-0.0, 4.63, 8.84], [-13.06, 1.53, 8.84], [-0.0, 0.0, 11.03], [-10.88, 1.55, 11.0], [-10.88, 4.61, 11.0], [-10.88, 3.08, 13.2], [0.0, 4.62, 13.2], [0.0, 1.54, 13.2], [0.0, 0.0, 15.37], [-10.88, 1.54, 15.37], [-10.88, 4.62, 15.37], [-10.88, 3.08, 17.55], [0.0, 4.62, 17.55], [0.0, 1.54, 17.55], [-0.05, 6.16, 19.73], [-10.87, 1.56, 19.76], [-10.87, 4.62, 19.76], [-10.86, 3.1, 21.98], [-12.97, 4.58, 21.82], [-12.96, 1.69, 21.8], [-12.98, 0.07, 23.8], [-10.78, 1.51, 24.38], [-10.76, 4.52, 24.4], [-10.4, 2.87, 38.02], [-8.77, 4.41, 37.24], [-8.77, 2.87, 36.28], [-10.4, 4.41, 35.5], [-8.77, 2.88, 33.67], [-7.13, 4.41, 32.89], [-10.4, 2.88, 31.88], [-8.77, 4.42, 31.11], [-10.38, 2.89, 29.21], [-8.76, 4.43, 28.31], [-8.76, 2.89, 27.44], [-7.03, 4.35, 26.57], [-7.13, 2.87, 38.02], [-5.5, 4.41, 37.24], [-5.5, 2.87, 36.28], [-7.13, 4.41, 35.5], [-5.5, 2.88, 33.67], [-3.87, 4.41, 32.89], [-7.13, 2.88, 31.88], [-5.51, 4.42, 31.12], [-7.15, 2.88, 29.23], [-5.5, 4.42, 28.42], [-5.48, 2.88, 27.54], [-3.8, 4.39, 26.77], [-3.87, 2.87, 38.02], [-2.24, 4.41, 37.24], [-2.24, 2.87, 36.28], [-3.87, 4.41, 35.5], [-2.24, 2.88, 33.67], [-0.6, 4.41, 32.89], [-3.87, 2.88, 31.88], [-2.24, 4.41, 31.14], [-3.89, 2.88, 29.3], [-2.24, 4.41, 28.56], [-2.23, 2.88, 27.62], [-0.73, 4.42, 26.65], [-0.6, 2.87, 38.02], [-12.03, 4.41, 37.24], [-12.03, 2.87, 36.28], [-0.6, 4.41, 35.5], [-12.03, 2.88, 33.67], [-10.4, 4.41, 32.89], [-0.6, 2.88, 31.88], [-12.02, 4.41, 31.12], [-0.59, 2.88, 29.27], [-12.04, 4.41, 28.39], [-12.07, 2.88, 27.48], [-10.46, 4.42, 26.59], [-10.4, 5.95, 38.02], [-8.77, 1.33, 37.24], [-8.77, 5.95, 36.28], [-10.4, 1.34, 35.5], [-8.77, 5.95, 33.67], [-7.13, 1.34, 32.89], [-10.4, 5.95, 31.88], [-8.77, 1.33, 31.11], [-10.39, 5.95, 29.2], [-8.77, 1.34, 28.34], [-8.76, 5.96, 27.35], [-7.07, 1.41, 26.66], [-7.13, 5.95, 38.02], [-5.5, 1.33, 37.24], [-5.5, 5.95, 36.28], [-7.13, 1.34, 35.5], [-5.5, 5.95, 33.67], [-3.87, 1.34, 32.89], [-7.13, 5.95, 31.88], [-5.51, 1.33, 31.12], [-7.15, 5.95, 29.18], [-5.5, 1.33, 28.44], [-5.47, 5.95, 27.46], [-3.77, 1.35, 26.78], [-3.87, 5.95, 38.02], [-2.24, 1.33, 37.24], [-2.24, 5.95, 36.28], [-3.87, 1.34, 35.5], [-2.24, 5.95, 33.67], [-0.6, 1.34, 32.89], [-3.87, 5.95, 31.88], [-2.24, 1.34, 31.13], [-3.89, 5.95, 29.29], [-2.24, 1.33, 28.56], [-2.24, 5.93, 27.64], [-0.69, 1.28, 26.81], [-0.6, 5.95, 38.02], [-12.03, 1.33, 37.24], [-12.03, 5.95, 36.28], [-0.6, 1.34, 35.5], [-12.03, 5.95, 33.67], [-10.4, 1.34, 32.89], [-0.6, 5.95, 31.88], [-12.02, 1.34, 31.12], [-0.58, 5.94, 29.29], [-12.02, 1.33, 28.43], [-12.07, 5.94, 27.47], [-10.46, 1.36, 26.66]], "largest_force_eV_per_A": 0.068}, "notes_on_the_results": {"warnings": ["The joined cell has rearranged, moving an atom of F in BaF₂ by 1.9 Å, and another search could end elsewhere."]}, "run_times": ["structure search with the learned potential PET-MAD and D3 (177 atoms): 171 s on 16 vCPUs (AMD EPYC).", "r²SCAN+rVV10 potentials and edges of a bulk crystal in our DFT code (3 atoms): 10 s on 16 vCPUs (AMD EPYC).", "HSE06 band edges of a bulk crystal in our DFT code (3 atoms): 6 s on 16 vCPUs (AMD EPYC).", "r²SCAN+rVV10 relaxation of a slab in our DFT code (177 atoms): 2,328 s on 16 vCPUs (AMD EPYC).", "r²SCAN+rVV10 single point of a slab in our DFT code (177 atoms): 292 s on 60 vCPUs (AMD EPYC).", "r²SCAN+rVV10 relaxation of a slab in our DFT code, 2 runs (81 to 96 atoms): 73 to 81 s each on 16 vCPUs (AMD EPYC, Intel Xeon).", "r²SCAN+rVV10 single point of a slab in our DFT code, 2 runs (81 to 96 atoms): 46 to 98 s each on 16 vCPUs (AMD EPYC)."]}